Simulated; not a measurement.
{"formula": "LaHfTa3O11", "space_group": "C2", "property": "orbital make-up of the electronic states", "method": {"name": "r²SCAN, with Löwdin's projections of the states", "program": "our DFT code", "known_error": "In our tests on 61 crystals, our DFT code and VASP agreed within 0.05 eV on a centre and 1 point on a share nine times in ten, but another choice of orbitals often changes a share by 10 to 60% of itself, and typically moves a centre by 0.1 eV, or by 0.3 for an early metal's d and 0.7 for a metal's p."}, "notes": ["Our DFT code projects the states on free atoms' orbitals, made orthogonal by Löwdin's method, and our own script averages over energy, so counts and shares are approximate.", "A shell's centre is the mean energy of the middle 80% of its filled states, over all its element's atoms, and its marks are the means around their 10% and 90% points. Its count includes its share of the bonds, so a formally empty shell has one too.", "What a shell has below the lowest energy that is counted, as in the 2s bands of N, O and F, is left out, so its count can be short.", "Energies are from the valence-band top, and states are counted down to −12 eV. A shell may have gaps between its marks, so its centre is a mean and needn't be a level. Weight in a distant band can pull a mark far out, and the centre too.", "The shares of the highest filled and the lowest empty state are means over any states that are degenerate with them. Those within 0.3 eV can differ, since a flatter band nearby can outweigh that state.", "The rest of the states lies in shells that aren't named, such as most elements' outer s, or in no orbital, as between the atoms. Most metals' empty p shells aren't projected on, so their neighbours' counts and shares take in part of that weight.", "The d shell of La is wide enough to take in part of the neighbours' states, so its weight in the filled states can be too high.", "The f shell of La is empty in the free atom, so its count is mixed in from other states, and its weight in the filled states depends much on the projection.", "r²SCAN puts the empty f levels of La too low, so their share of the lowest empty states can be too high.", "These states are calculated without spin–orbit coupling, which would split Hf 5d and Ta 5d.", "The remaining notes are on the crystal's structure and ground state.", "In a wide-gap oxide of Ti, V, Nb, Ta, Mo or W, the gap in r²SCAN is typically 0 to 15% below the measured edge of absorption, by our tests.", "With spin–orbit coupling a gap in r²SCAN is usually too narrow, so it needn't be nearer the real one than the gap without."], "caution": "The crystal's structure or ground state is in some doubt; see the notes after the results.", "structure": {"cell": {"a": 6.284, "b": 10.859, "c": 12.485, "beta": 90.17}, "sites": [["La", "2a", 0, 0, 0], ["La", "2b", 0, 0.3344, 0.5], ["Hf", "4c", 0.1782, 0.8478, 0.2487], ["Ta", "2a", 0, 0.3342, 0], ["Ta", "2b", 0, 0.9966, 0.5], ["Ta", "4c", 0.1387, 0.1697, 0.2516], ["Ta", "4c", 0.18, 0.4897, 0.2495], ["O", "4c", 0.0008, 0.3354, 0.2909], ["O", "4c", 0.0031, 0.0033, 0.7908], ["O", "4c", 0.091, 0.1979, 0.0951], ["O", "4c", 0.0943, 0.1384, 0.4057], ["O", "4c", 0.123, 0.5479, 0.7495], ["O", "4c", 0.137, 0.7933, 0.7511], ["O", "4c", 0.1526, 0.4535, 0.0952], ["O", "4c", 0.1577, 0.8825, 0.4124], ["O", "4c", 0.2515, 0.6635, 0.2509], ["O", "4c", 0.2415, 0.8549, 0.0862], ["O", "4c", 0.2452, 0.4818, 0.4051]], "relaxed_in": "r²SCAN", "starting_structure": "a guess, made by putting other elements into another crystal's structure, and relaxing or resizing it with learned potentials"}, "values": {"filled_shells": {"La 5d": {"electrons_per_atom": 1.0, "centre_eV": -2.92, "lower_mark_eV": -4.9, "upper_mark_eV": -1.1}, "La 4f": {"electrons_per_atom": 0.2, "centre_eV": -1.85, "lower_mark_eV": -4.1, "upper_mark_eV": -0.7}, "Hf 5d": {"electrons_per_atom": 1.6, "centre_eV": -3.27, "lower_mark_eV": -5.1, "upper_mark_eV": -1.2}, "Ta 5d": {"electrons_per_atom": 2.3, "centre_eV": -3.8, "lower_mark_eV": -5.2, "upper_mark_eV": -1.7}, "O 2p": {"electrons_per_atom": 4.9, "centre_eV": -2.38, "lower_mark_eV": -4.8, "upper_mark_eV": -0.6}}, "shares_within_0.3_eV_of_the_valence_band_top_percent": {"O 2p": 95, "Ta 5d": 2, "Hf 5d": 1, "the rest": 2}, "shares_within_0.3_eV_of_the_conduction_band_bottom_percent": {"Ta 5d": 80, "O 2p": 11, "Hf 5d": 3, "La 4f": 2, "La 5d": 2, "the rest": 3}, "shares_of_the_highest_filled_state_percent": {"O 2p": 96, "Ta 5d": 1, "the rest": 2}, "shares_of_the_lowest_empty_state_percent": {"Ta 5d": 83, "O 2p": 9, "La 4f": 3, "Hf 5d": 2, "La 5d": 1, "the rest": 2}}, "ground_state": {"method": "r²SCAN", "program": "our DFT code", "energy_above_hull_meV_per_atom": 0, "magnetic_order": "none"}, "notes_on_the_results": {"notes": ["The remaining notes are on the crystal's structure and ground state.", "The ground state's band edges weren't searched for again with spin–orbit coupling, so its gap with that may be too wide."]}, "run_times": {"this_property": ["Our DFT code, r²SCAN single point with density of states (32 atoms, 75 k-points, 500-point k-mesh for the density of states): 3.1 min on 16 vCPUs (AMD EPYC)."]}}